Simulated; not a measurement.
{"material": "F-43m CdTe(111)B on Pnma Sr₂Ge(010)", "family": "junctions of semiconductors and insulators", "design": {"substrate": "Sr2Ge", "film": "CdTe", "fit": 1}, "method": "One abrupt interface between two stoichiometric slabs in vacuum, at 0 K, with the film strained to the substrate. Indices are on the axes of each space group's standard setting. Each crystal was relaxed beforehand in r²SCAN+rVV10 in VASP. The learned potential PET-MAD ranked its faces and endings, and with D3 chose the arrangement, and but for magnetic metals and some other magnets set the film's thinning and inner displacements and each slab's far face, which DFT holds as they are. r²SCAN+rVV10 in our DFT code (PAW, 480 eV, dipole correction) relaxed up to 6 Å on each side of the interface, and the same atoms of each slab alone, for up to three pairs of endings. The values are those of the pair with the highest work of separation less the cost of its two cuts, which is the potential's less what the bare slabs gain in DFT. Band edges are those of the unstrained bulk crystals in HSE06, plus any spin–orbit shift from r²SCAN in VASP, lined up by the atoms' potentials in each slab's middle, and followed to the interface along any field there.", "check_against_measurements": {"summary": "The valence offsets were compared with published measurements on 103 pairs, whatever face was measured, and the conduction offsets on 40, many of them derived from measured gaps. They were 0.91 and 0.93 eV off (root mean square). Half of the valence offsets were within 0.38 eV, but 19 missed by over 1 eV, and the worst by 3.9 eV. Sorted afterwards, those with a face that is said to be made neutral by a partly filled plane, or with a warning of a field, did no better than predicting no change, and those with a gap of over 6 eV were about 1.2 eV off. The work and the dipole are unchecked. About a fifth of the library was added after this comparison: most of its magnets, ordered alloys and semimetals, every crystal of over 24 atoms, and those with Pr, Nd or a noble gas.", "properties": {"valence offset": {"bar": "missed, with a mean error in a change of 0.92 eV, against a bar of 0.35 and 1.76 for predicting no change", "least_change_taken_as_resolved": "0.95 eV"}, "conduction offset": {"bar": "missed, with a mean error in a change of 0.70 eV, against a bar of 0.35 and 1.42 for predicting no change", "least_change_taken_as_resolved": "0.95 eV"}}}, "known_limit": "Our DFT code often warns that a k-mesh, which is shifted off Γ, lacks the crystal's symmetry. For 107 bulk crystals with that warning, the HSE06 gaps were within 0.1 eV of VASP's. Its effect on the slabs is untested.", "warnings": ["Nothing tests how far the two crystals would react in time, or whether this interface could be grown. Other faces, endings or oxygen contents can give very different values."], "caution": "Some of these results are doubtful; see the notes after them.", "substrate": {"formula": "Sr2Ge", "space_group": "Pnma", "lattice_lengths_A": [8.11, 5.14, 9.569], "face": "(010)", "cells_in_the_ending": 1, "outer_planes_before_relaxing": "Sr₄Ge₂, Sr₄Ge₂ at 2.6 Å", "on_the_relaxed_bare_face": "each element's outermost atom lies at a depth of 0.0 Å for Sr and 0.7 Å for Ge", "hse06_gap_eV": 0.78, "r2scan_rvv10_gap_without_spin_orbit_coupling_eV": 0.64, "spin_orbit_coupling_included": true, "bare_ionisation_energy_eV": 3.08, "bare_electron_affinity_eV": 2.3}, "film": {"formula": "CdTe", "space_group": "F-43m", "lattice_lengths_A": [6.527, 6.527, 6.527], "face": "(111)B", "cells_in_the_ending": 4, "outer_planes_before_relaxing": "Te₃, Cd₄ at 0.9 Å", "on_the_relaxed_bare_face": "each element's outermost atom lies at a depth of 0.0 Å for Te and 1.1 Å for Cd", "note": "The lattice lengths are the unstrained crystal's, and the bare levels the strained film's.", "hse06_gap_eV": 1.29, "r2scan_rvv10_gap_without_spin_orbit_coupling_eV": 1.17, "spin_orbit_coupling_included": true, "bare_ionisation_energy_eV": 5.86, "bare_electron_affinity_eV": 4.57}, "fit": "8 cells of CdTe(111)B on 2 of Sr₂Ge(010), with [10-1] along [001], in 155.2 Å² and 204 atoms; the film is strained by +3.7% and +1.5% in the plane and −2.1% along its normal", "values": {"valence_offset_eV": -0.36, "conduction_offset_eV": 0.15, "work_of_separation_J_per_m2": 1.28, "shortest_distance_across_A": 2.7, "interface_dipole_eV": 2.42, "alignment": "between types I and II, as the two conduction edges are nearly level"}, "standard_errors": {"work_of_separation_J_per_m2": 0.07, "valence_offset_eV": 0.47, "conduction_offset_eV": 0.47, "interface_dipole_eV": 0.49, "shortest_distance_across_A": 0.07}, "definitions": {"valence_offset_eV": "The film's valence edge less the substrate's.", "conduction_offset_eV": "The film's conduction edge less the substrate's.", "work_of_separation_J_per_m2": "The energy to part the interface into two relaxed slabs, with the film still strained.", "shortest_distance_across_A": "The shortest distance between an atom of the substrate and one of the film.", "interface_dipole_eV": "How far joining raises the film's levels against the substrate's, from where a common vacuum level puts them.", "standard_errors": "Rough allowances for tied endings, a field in a slab, charge in r²SCAN's bands or a semimetal's gap on the k-mesh. They aren't statistical, and leave out the method's own error."}, "search": ["the learned potential PET-MAD, with D3's dispersion, relaxed 32 placings of 2 pairs of endings, and has a work of separation of 1.33 J/m² for this one", "Sr₂Ge ends, before relaxing and in one cell of its face, in Sr₄Ge₂, Sr₄Ge₂ at 2.6 Å", "CdTe(111)B is made neutral by a partly filled outer plane, and ends, before relaxing and in 4 cells of its face, in Te₃, Cd₄ at 0.9 Å"], "other_endings": ["in the same DFT with CdTe ending in Cd, Te₄ at 2.8 Å, which ranks 0.00 J/m² behind: valence offset −1.30 eV, conduction offset −0.79 eV, dipole +1.45 eV and work of separation 1.14 J/m², with a bare ionisation energy of 5.84 eV for CdTe and Cd–Ge nearest across (its joined cell's furthest atom, of Cd, moved 2.70 Å; less sure, for a field in a slab, charge in r²SCAN's own bands, a rearranged joined cell and a rearranged bare slab)", "another pair of endings ties with the first, in this ranking or in the potential's alone, so its values could have come first"], "bonding": "shortest distance across 2.70 Å (Cd–Ge, the film's atom first); contacts within 1.17 times their covalent radii and 0.7 Å of both atoms' shortest: Cd–Ge 1.9 per nm² at 2.70–2.76 Å, Te–Ge 1.9 per nm² at 2.70–2.71 Å, Te–Sr 7.7 per nm² at 3.16–3.49 Å, Cd–Sr 5.2 per nm² at 3.26–3.84 Å", "structure": {"cell_A": [[0.0, 9.569, 0.0], [-16.221, 0.0, 0.0], [0.0, 0.0, 60.48]], "symbols": "Sr Sr Sr Sr Ge Ge Sr Sr Sr Sr Ge Ge Sr Sr Sr Sr Ge Ge Sr Sr Sr Sr Ge Ge Sr Sr Sr Sr Ge Ge Sr Sr Sr Sr Ge Ge Sr Sr Sr Sr Ge Ge Sr Sr Sr Sr Ge Ge Sr Sr Sr Sr Ge Ge Sr Sr Sr Sr Ge Ge Sr Sr Sr Sr Ge Ge Sr Sr Sr Sr Ge Ge Sr Sr Sr Sr Ge Ge Sr Sr Sr Sr Ge Ge Sr Sr Sr Sr Ge Ge Sr Sr Sr Sr Ge Ge Sr Sr Sr Sr Ge Ge Sr Sr Sr Sr Ge Ge Te Cd Cd Cd Cd Te Te Te Te Cd Cd Cd Cd Te Te Te Te Cd Cd Cd Cd Te Te Te Te Cd Cd Cd Cd Te Te Te Te Cd Cd Cd Cd Te Te Te Te Cd Cd Cd Cd Te Te Te Te Cd Cd Cd Cd Te Te Te Te Cd Cd Cd Cd Te Te Te Te Cd Cd Cd Cd Te Te Te Te Cd Cd Cd Cd Te Te Te Te Cd Cd Cd Cd Te Te Te Te Cd Cd Cd Cd Te Te Te", "substrate_atoms": 108, "positions_from_the_learned_potential_A": [[-4.31, 6.45, 8.23], [-0.25, 7.89, 8.23], [-5.04, 1.14, 7.51], [-0.98, 3.64, 7.52], [-6.07, 3.93, 8.14], [-2.02, 0.85, 8.14], [-3.85, 3.11, 10.46], [-7.91, 1.67, 10.46], [-2.9, 8.85, 10.58], [-6.95, 5.5, 10.58], [-1.99, 5.75, 10.38], [-6.05, 8.6, 10.39], [-4.21, 6.46, 13.1], [-0.15, 7.89, 13.1], [-5.29, 0.75, 13.1], [-1.23, 4.03, 13.1], [-6.11, 3.81, 13.1], [-2.06, 0.97, 13.1], [-3.9, 3.11, 15.67], [-7.96, 1.68, 15.67], [-2.82, 8.82, 15.67], [-6.88, 5.54, 15.67], [-2.0, 5.76, 15.67], [-6.05, 8.6, 15.67], [-4.21, 6.46, 18.24], [-0.15, 7.89, 18.24], [-5.29, 0.75, 18.24], [-1.23, 4.03, 18.24], [-6.11, 3.81, 18.24], [-2.06, 0.97, 18.24], [-3.9, 3.11, 20.81], [-7.96, 1.68, 20.81], [-2.82, 8.82, 20.81], [-6.88, 5.54, 20.81], [-2.0, 5.76, 20.81], [-6.05, 8.6, 20.81], [-4.21, 6.46, 23.38], [-0.15, 7.89, 23.38], [-5.29, 0.75, 23.38], [-1.23, 4.03, 23.38], [-6.11, 3.81, 23.38], [-2.06, 0.97, 23.38], [-3.68, 3.06, 25.74], [-8.0, 1.59, 25.67], [-2.92, 8.75, 25.84], [-6.82, 5.55, 25.93], [-2.11, 5.74, 26.02], [-6.09, 8.62, 26.01], [-4.38, 6.59, 28.58], [-0.34, 8.24, 28.54], [-5.18, 1.12, 28.59], [-0.94, 4.02, 28.82], [-6.1, 4.0, 29.74], [-2.16, 1.2, 27.9], [-12.42, 6.45, 8.23], [-8.36, 7.89, 8.23], [-13.15, 1.14, 7.51], [-9.09, 3.64, 7.52], [-14.18, 3.93, 8.14], [-10.13, 0.85, 8.14], [-11.96, 3.11, 10.46], [-16.02, 1.67, 10.46], [-11.01, 8.85, 10.58], [-15.06, 5.5, 10.58], [-10.1, 5.75, 10.38], [-14.16, 8.6, 10.39], [-12.32, 6.46, 13.1], [-8.26, 7.89, 13.1], [-13.4, 0.75, 13.1], [-9.34, 4.03, 13.1], [-14.22, 3.81, 13.1], [-10.17, 0.97, 13.1], [-12.01, 3.11, 15.67], [-16.07, 1.68, 15.67], [-10.93, 8.82, 15.67], [-14.99, 5.54, 15.67], [-10.11, 5.76, 15.67], [-14.16, 8.6, 15.67], [-12.32, 6.46, 18.24], [-8.26, 7.89, 18.24], [-13.4, 0.75, 18.24], [-9.34, 4.03, 18.24], [-14.22, 3.81, 18.24], [-10.17, 0.97, 18.24], [-12.01, 3.11, 20.81], [-16.07, 1.68, 20.81], [-10.93, 8.82, 20.81], [-14.99, 5.54, 20.81], [-10.11, 5.76, 20.81], [-14.16, 8.6, 20.81], [-12.32, 6.46, 23.38], [-8.26, 7.89, 23.38], [-13.4, 0.75, 23.38], [-9.34, 4.03, 23.38], [-14.22, 3.81, 23.38], [-10.17, 0.97, 23.38], [-11.89, 3.1, 25.9], [-15.91, 1.74, 25.95], [-11.09, 8.7, 25.91], [-15.15, 5.66, 25.87], [-9.97, 5.74, 26.04], [-14.2, 8.62, 26.09], [-12.55, 6.3, 28.6], [-8.43, 8.05, 28.41], [-13.18, 0.87, 28.98], [-9.12, 3.97, 28.69], [-14.16, 3.69, 27.88], [-10.1, 1.12, 27.93], [-13.96, 9.36, 52.97], [-13.95, 8.78, 50.44], [-9.98, 1.73, 49.07], [-13.83, 4.02, 49.11], [-9.93, 6.33, 49.11], [-12.72, 1.51, 48.91], [-8.42, 4.02, 48.93], [-12.69, 6.55, 48.96], [-8.57, 8.83, 48.99], [-12.67, 1.65, 46.06], [-8.61, 4.04, 46.06], [-12.67, 6.43, 46.06], [-8.61, 8.83, 46.06], [-11.34, 4.04, 45.21], [-7.28, 6.43, 45.21], [-11.34, 8.83, 45.21], [-15.39, 6.43, 45.21], [-11.32, 4.04, 42.37], [-7.26, 6.43, 42.37], [-11.32, 8.83, 42.37], [-15.37, 6.43, 42.37], [-9.98, 6.43, 41.52], [-14.04, 4.04, 41.52], [-9.98, 1.65, 41.52], [-14.04, 8.83, 41.52], [-9.96, 6.43, 38.68], [-14.02, 4.04, 38.68], [-9.96, 1.65, 38.68], [-14.02, 8.83, 38.68], [-8.63, 8.83, 37.83], [-12.69, 6.43, 37.83], [-8.63, 4.04, 37.83], [-12.69, 1.65, 37.83], [-8.61, 8.78, 34.99], [-12.81, 6.47, 35.02], [-8.67, 4.0, 35.03], [-12.83, 1.58, 35.03], [-7.33, 1.65, 34.08], [-11.36, 8.82, 34.25], [-7.31, 6.35, 34.13], [-11.43, 4.0, 34.32], [-14.46, 7.86, 31.26], [-11.72, 8.48, 31.48], [-15.72, 0.88, 31.31], [-11.55, 3.77, 31.6], [-10.1, 1.38, 30.63], [-14.21, 3.73, 30.57], [-10.04, 6.19, 30.77], [-5.85, 4.57, 52.97], [-5.84, 3.99, 50.44], [-1.87, 6.52, 49.07], [-5.72, 8.81, 49.11], [-1.82, 1.55, 49.11], [-4.61, 6.3, 48.91], [-0.31, 8.8, 48.93], [-4.58, 1.76, 48.96], [-0.46, 4.04, 48.99], [-4.56, 6.43, 46.06], [-0.5, 8.83, 46.06], [-4.56, 1.65, 46.06], [-0.5, 4.04, 46.06], [-3.22, 8.83, 45.21], [-15.39, 1.65, 45.21], [-3.22, 4.04, 45.21], [-7.28, 1.65, 45.21], [-3.21, 8.83, 42.37], [-15.37, 1.65, 42.37], [-3.21, 4.04, 42.37], [-7.26, 1.65, 42.37], [-1.87, 1.65, 41.52], [-5.93, 8.83, 41.52], [-1.87, 6.43, 41.52], [-5.93, 4.04, 41.52], [-1.85, 1.65, 38.68], [-5.91, 8.83, 38.68], [-1.85, 6.43, 38.68], [-5.91, 4.04, 38.68], [-0.52, 4.04, 37.83], [-4.58, 1.65, 37.83], [-0.52, 8.83, 37.83], [-4.58, 6.43, 37.83], [-0.5, 4.18, 34.94], [-4.62, 1.72, 35.03], [-0.42, 8.81, 35.02], [-4.61, 6.37, 35.03], [-15.37, 6.55, 33.83], [-3.29, 4.04, 34.04], [-15.5, 1.7, 34.09], [-3.26, 8.84, 34.42], [-7.21, 2.06, 31.32], [-3.92, 4.11, 31.29], [-7.12, 5.82, 31.39], [-3.46, 8.67, 31.7], [-2.01, 6.41, 30.75], [-6.19, 8.63, 30.77], [-2.37, 1.57, 30.58]], "relaxed_positions_A": [[-4.31, 6.45, 8.23], [-0.25, 7.89, 8.23], [-5.04, 1.14, 7.51], [-0.98, 3.64, 7.52], [-6.07, 3.93, 8.14], [-2.02, 0.85, 8.14], [-3.85, 3.11, 10.46], [-7.91, 1.67, 10.46], [-2.9, 8.85, 10.58], [-6.95, 5.5, 10.58], [-1.99, 5.75, 10.38], [-6.05, 8.6, 10.39], [-4.21, 6.46, 13.1], [-0.15, 7.89, 13.1], [-5.29, 0.75, 13.1], [-1.23, 4.03, 13.1], [-6.11, 3.81, 13.1], [-2.06, 0.97, 13.1], [-3.9, 3.11, 15.67], [-7.96, 1.68, 15.67], [-2.82, 8.82, 15.67], [-6.88, 5.54, 15.67], [-2.0, 5.76, 15.67], [-6.05, 8.6, 15.67], [-4.21, 6.46, 18.24], [-0.15, 7.89, 18.24], [-5.29, 0.75, 18.24], [-1.23, 4.03, 18.24], [-6.11, 3.81, 18.24], [-2.06, 0.97, 18.24], [-3.9, 3.11, 20.81], [-7.96, 1.68, 20.81], [-2.82, 8.82, 20.81], [-6.88, 5.54, 20.81], [-2.0, 5.76, 20.81], [-6.05, 8.6, 20.81], [-4.21, 6.46, 23.38], [-0.15, 7.89, 23.38], [-5.29, 0.75, 23.38], [-1.23, 4.03, 23.38], [-6.11, 3.81, 23.38], [-2.06, 0.97, 23.38], [-3.69, 3.08, 25.8], [-7.96, 1.64, 25.69], [-2.91, 8.76, 25.87], [-6.82, 5.59, 25.98], [-2.11, 5.75, 26.03], [-6.08, 8.65, 26.03], [-4.36, 6.63, 28.62], [-0.35, 8.29, 28.61], [-5.16, 1.11, 28.69], [-0.86, 4.05, 28.94], [-6.12, 4.06, 29.55], [-2.18, 1.23, 27.94], [-12.42, 6.45, 8.23], [-8.36, 7.89, 8.23], [-13.15, 1.14, 7.51], [-9.09, 3.64, 7.52], [-14.18, 3.93, 8.14], [-10.13, 0.85, 8.14], [-11.96, 3.11, 10.46], [-16.02, 1.67, 10.46], [-11.01, 8.85, 10.58], [-15.06, 5.5, 10.58], [-10.1, 5.75, 10.38], [-14.16, 8.6, 10.39], [-12.32, 6.46, 13.1], [-8.26, 7.89, 13.1], [-13.4, 0.75, 13.1], [-9.34, 4.03, 13.1], [-14.22, 3.81, 13.1], [-10.17, 0.97, 13.1], [-12.01, 3.11, 15.67], [-16.07, 1.68, 15.67], [-10.93, 8.82, 15.67], [-14.99, 5.54, 15.67], [-10.11, 5.76, 15.67], [-14.16, 8.6, 15.67], [-12.32, 6.46, 18.24], [-8.26, 7.89, 18.24], [-13.4, 0.75, 18.24], [-9.34, 4.03, 18.24], [-14.22, 3.81, 18.24], [-10.17, 0.97, 18.24], [-12.01, 3.11, 20.81], [-16.07, 1.68, 20.81], [-10.93, 8.82, 20.81], [-14.99, 5.54, 20.81], [-10.11, 5.76, 20.81], [-14.16, 8.6, 20.81], [-12.32, 6.46, 23.38], [-8.26, 7.89, 23.38], [-13.4, 0.75, 23.38], [-9.34, 4.03, 23.38], [-14.22, 3.81, 23.38], [-10.17, 0.97, 23.38], [-11.88, 3.12, 25.88], [-15.91, 1.75, 25.96], [-11.04, 8.68, 25.91], [-15.16, 5.69, 25.92], [-9.94, 5.73, 26.01], [-14.17, 8.65, 26.03], [-12.61, 6.29, 28.68], [-8.45, 8.1, 28.53], [-13.1, 0.88, 28.82], [-9.21, 4.03, 28.71], [-14.15, 3.68, 27.89], [-10.04, 1.16, 27.91], [-14.01, 9.25, 52.98], [-14.0, 8.68, 50.45], [-10.03, 1.63, 49.08], [-13.88, 3.92, 49.11], [-9.98, 6.23, 49.12], [-12.76, 1.41, 48.92], [-8.46, 3.91, 48.94], [-12.74, 6.44, 48.97], [-8.62, 8.72, 49.0], [-12.71, 1.55, 46.07], [-8.66, 3.94, 46.07], [-12.71, 6.33, 46.07], [-8.66, 8.72, 46.07], [-11.38, 3.94, 45.22], [-7.33, 6.33, 45.22], [-11.38, 8.73, 45.22], [-15.44, 6.33, 45.22], [-11.36, 3.94, 42.38], [-7.31, 6.33, 42.38], [-11.36, 8.72, 42.38], [-15.42, 6.33, 42.38], [-10.03, 6.33, 41.53], [-14.09, 3.94, 41.53], [-10.03, 1.55, 41.53], [-14.09, 8.73, 41.53], [-10.01, 6.33, 38.69], [-14.07, 3.94, 38.69], [-10.01, 1.55, 38.69], [-14.07, 8.72, 38.69], [-8.68, 8.73, 37.84], [-12.73, 6.33, 37.84], [-8.68, 3.94, 37.84], [-12.73, 1.55, 37.84], [-8.69, 8.72, 34.94], [-12.8, 6.39, 35.0], [-8.69, 3.93, 35.02], [-12.84, 1.46, 35.01], [-7.35, 1.6, 34.05], [-11.42, 8.73, 34.16], [-7.34, 6.27, 34.12], [-11.46, 3.9, 34.34], [-14.91, 6.86, 31.03], [-12.34, 8.52, 31.38], [-15.3, 0.52, 31.28], [-11.45, 3.76, 31.57], [-10.04, 1.37, 30.62], [-14.12, 3.58, 30.6], [-10.1, 6.25, 30.86], [-5.9, 4.47, 52.98], [-5.89, 3.89, 50.45], [-1.92, 6.42, 49.08], [-5.77, 8.7, 49.11], [-1.86, 1.44, 49.12], [-4.65, 6.2, 48.92], [-0.35, 8.7, 48.94], [-4.63, 1.66, 48.97], [-0.5, 3.94, 49.0], [-4.6, 6.33, 46.07], [-0.55, 8.72, 46.07], [-4.6, 1.55, 46.07], [-0.55, 3.94, 46.07], [-3.27, 8.73, 45.22], [-15.44, 1.55, 45.22], [-3.27, 3.94, 45.22], [-7.33, 1.55, 45.22], [-3.25, 8.72, 42.38], [-15.42, 1.55, 42.38], [-3.25, 3.94, 42.38], [-7.31, 1.55, 42.38], [-1.92, 1.55, 41.53], [-5.97, 8.73, 41.53], [-1.92, 6.33, 41.53], [-5.97, 3.94, 41.53], [-1.9, 1.55, 38.69], [-5.96, 8.72, 38.69], [-1.9, 6.33, 38.69], [-5.96, 3.94, 38.69], [-0.57, 3.94, 37.84], [-4.62, 1.55, 37.84], [-0.57, 8.73, 37.84], [-4.62, 6.33, 37.84], [-0.53, 4.0, 34.94], [-4.66, 1.65, 35.01], [-0.45, 8.72, 35.0], [-4.63, 6.28, 35.01], [-15.44, 6.37, 33.98], [-3.33, 3.95, 34.02], [-15.51, 1.56, 34.06], [-3.3, 8.76, 34.46], [-7.3, 2.26, 31.28], [-3.99, 4.02, 31.21], [-7.19, 5.8, 31.31], [-3.46, 8.72, 31.72], [-2.1, 6.37, 30.86], [-6.19, 8.6, 30.84], [-2.31, 1.56, 30.62]], "largest_force_eV_per_A": 0.063}, "notes_on_the_results": {"warnings": ["The slab of Sr₂Ge carries a field, by which its levels are put 0.12 eV lower at the interface than in its middle. The values are less sure for that.", "The slab of CdTe carries a field, by which its levels are put 0.36 eV higher at the interface than in its middle. The values are less sure for that.", "Alone, the slab of CdTe has states deep in its gap, as a face that isn't fully reconstructed does. Its bare levels, the dipole and the work may therefore be far from a real surface's, and so may the line-up where the crystals hardly bond."]}, "run_times": ["structure search with the learned potential PET-MAD and D3 (204 atoms): 468 s on 16 vCPUs (AMD EPYC).", "r²SCAN+rVV10 potentials and edges of a bulk crystal in our DFT code, 2 runs (2 to 12 atoms): 4 to 7 s each on 16 vCPUs (AMD EPYC).", "HSE06 band edges of a bulk crystal in our DFT code, 2 runs (2 to 12 atoms): 9 to 15 s each on 16 vCPUs (AMD EPYC, Intel Xeon).", "r²SCAN+rVV10 relaxation of a slab in our DFT code, 3 runs (96 to 204 atoms): 225 to 1,984 s each on 16 vCPUs (Intel Xeon).", "r²SCAN+rVV10 single point of a slab in our DFT code, 3 runs (96 to 204 atoms): 128 to 975 s each on 16 vCPUs (Intel Xeon).", "r²SCAN+rVV10 relaxation of a slab in our DFT code (108 atoms): 1,087 s on 16 vCPUs (Intel Xeon).", "r²SCAN+rVV10 single point of a slab in our DFT code (108 atoms): 425 s on 16 vCPUs (Intel Xeon).", "r²SCAN+rVV10 relaxation of a slab in our DFT code (204 atoms): 3,460 s on 60 vCPUs (Intel Xeon).", "r²SCAN+rVV10 single point of a slab in our DFT code (204 atoms): 462 s on 60 vCPUs (Intel Xeon)."]}